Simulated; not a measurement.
{"property": "local vibrational modes of a defect", "host": "α-quartz SiO₂", "formula": "SiO2", "defect": "Mg on a site of Si", "symbol": "Mg_Si", "charge": "-2", "space_group_of_the_host": "P3_221", "series": ["Local modes of an atom on a site of Si in α-quartz SiO₂", "Local modes of Mg_Si in α-quartz SiO₂, by charge", "Local modes of Mg_Si(-2) across hosts"], "method": "Every value is calculated by DFT, and not measured, in the plane-wave PAW program VASP 6.6.1, and is in the meta-GGA r²SCAN unless it's under another method's name. The cell has 72 sites, on the lattice of r²SCAN in our DFT code, with one mean-value k-point, a cutoff of 500 eV and the PAW files Mg, O_GW_new and Si. Its charge has a uniform background, and its forces no correction for that. Each run began with a rough one in PBEsol, from neutral atoms, whose mismatch in charge can set off a BRMIX warning there. The form and spin that it starts from were the lowest at this charge in HSE06, in a search of many sites, shapes and spins in our DFT code, on an earlier build, in which this charge is stable for some Fermi levels. That leaves out states whose carrier spreads into the host's bands. Such a search misses a lower form in about 4% of cases. r²SCAN relaxed that start, and moved the light atom (Mg#1) by ±0.02 Å along three axes. The other force constants began as the perfect supercell's in r²SCAN, with guessed springs for new bonds. Those that a local mode needs were then calculated, by further moves along it, until at least 95% of it lay along calculated moves. That analysis is by our own code. To compare methods, the screened hybrid HSE06 and the GGAs PBEsol and RPBE were each set to relax the defect in that cell, and to move one light atom there along its stiffest axis. All keep that one lattice. Each method's own would change its values. There is no dispersion term, spin–orbit coupling, temperature or zero-point expansion of the lattice.", "lab_check": "For modes of heavier atoms, r²SCAN passed a check against 45 measured lines in semiconductors, with none in an oxide. It found no mode for one. Its harmonic values of the rest were 2.0% off on average and 9% at worst, and its changes between defects in one host were 8% off, with the right sign in 269 of the 270 that were over 3%. HSE06 was about 2% off, and PBEsol and RPBE 3 to 4% too low. Over both H and heavier atoms, 45 isotope shifts were 4.6% off. Most of the measured lines were read in abstracts, reviews and tables, and no mode in a gap of the host's bands was among them.", "known_error": "In 95 defects in oxides, nitrides and other crystals with wide gaps, a cell of about twice this size changed local modes by 0.5% on average and 2.6% at most, but for one that relaxed otherwise. A 2×2×2 k-mesh changed those of about 120 defects by 0.2% on average and 3% at most. Harder PAW files at 950 eV changed 115 defects' modes by 0.5% on average and 7% at most. Moving every atom changed three defects' by at most 0.2%. A mode near a band's edge can count as local in one cell and not in another, and one can be missed if it's weakly localised, above all in a gap, or if it lies mostly on a displaced neighbour. Under 1,000 cm⁻¹ HSE06's values, which come from its forces, are now and then rough. ", "definitions": "A local mode here lies outside the perfect crystal's phonon bands (over 1% above their top, or in a gap and 2.5% clear of them), and has at least 30% of its kinetic energy on the light atoms and their neighbours. The defect's other atoms may have modes of their own, which are given apart, and only where they were calculated and lie over 2% above the bands. The point group is that of the atoms within about 3 Å of the defect, to 0.05 Å. Modes that it makes degenerate are given as one, at their mean, since the cell's shape and its k-points can split them, and can lower the point group too. Wavenumbers are harmonic unless they're called anharmonic, and are for each element's commonest isotope. Whether a mode shows in infrared absorption or Raman scattering isn't calculated. A light atom's force constants and own wavenumbers are with every other atom held, along its three principal axes, and aren't lines of a spectrum. Its quartiles are those of the wavenumbers among which its kinetic energy along that axis is shared once all atoms move. Inside the host's bands these are rough, since they rest mostly on the perfect crystal's force constants, and are no sharp lines. A small v is a vacancy.", "structure_in_r²SCAN": {"shape": "One Mg lies on a 4-fold site of Si, with 4 O at 1.88 to 1.89 Å.", "point_group": "C2", "atoms_Å": {"Mg#1": "0.000 0.000 0.000", "O#2": "-1.093 1.412 0.595", "O#3": "-1.096 -1.410 -0.596", "O#4": "1.099 0.556 -1.438", "O#5": "1.096 -0.558 1.440"}, "largest_force_left_eV/Å": 0.005}, "electrons_in_r²SCAN": {"net_spin_μB": 0, "least_gap_within_one_spin_at_the_k_point_eV": 5.72, "energies_of_other_net_spins_above_it_unrelaxed_eV": {"2 μB": 6.13}}, "top_of_the_host's_phonon_bands_in_r²SCAN": "1226 cm⁻¹, from the force constants of a perfect cell of 144 sites. Those lack the long-range field of the longest longitudinal optical waves, which may lie higher, or in a gap. Without that field a gap among the optical bands can also close, and a mode in it then isn't listed.", "local_modes": "In r²SCAN none was found about Mg#1, whose motion is shared among the host's own modes, or only weakly localised.", "light_atoms_in_r²SCAN": [{"atom": "Mg#1", "neighbours_Å": {"O#2": 1.882, "O#3": 1.883, "O#5": 1.893, "O#4": 1.893}, "principal_axes": [{"axis": "0.00 0.84 0.54", "force_constant_eV/Å²": 19.2, "own_wavenumber_cm⁻¹": 467, "quartiles_cm⁻¹": [230, 450, 590]}, {"axis": "-0.01 0.54 -0.84", "force_constant_eV/Å²": 17.2, "own_wavenumber_cm⁻¹": 442, "quartiles_cm⁻¹": [230, 420, 560]}, {"axis": "1.00 0.01 0.00", "force_constant_eV/Å²": 16.9, "own_wavenumber_cm⁻¹": 438, "quartiles_cm⁻¹": [180, 430, 560]}]}], "own_wavenumber_of_Mg#1_along_its_stiffest_axis": {"by_method_cm⁻¹": {"r²SCAN": 467, "HSE06": 465, "PBEsol": 453, "RPBE": 452}, "methods'_range_as_%_of_their_mean": 3.2}, "bonds_by_method_Å": {"mean from Mg#1 to O#2, O#3, O#5 and O#4": {"r²SCAN": 1.888, "HSE06": 1.886, "PBEsol": 1.894, "RPBE": 1.901}}, "host_crystal": {"primitive_cell_Å": ["4.9192 0.0000 0.0000", "-2.4596 4.2602 0.0000", "0.0000 0.0000 5.4160"], "supercell_matrices": {"72 sites": [[-1, -2, -1], [1, 2, -1], [2, 0, -1]]}}, "run_times": ["r²SCAN relaxation, force constants and local modes, in VASP, in the small cell (72 atoms): 2,479 s on 16 vCPUs (Intel Xeon).", "HSE06 relaxation and displacements, in VASP, in the small cell (72 atoms): 1,933 s on 16 vCPUs (AMD EPYC).", "PBEsol relaxation and displacements, in VASP, in the small cell (72 atoms): 378 s on 16 vCPUs (AMD EPYC).", "RPBE relaxation and displacements, in VASP, in the small cell (72 atoms): 451 s on 16 vCPUs (Intel Xeon).", "r²SCAN single point at another spin, in VASP, in the small cell (72 atoms): 239 s on 16 vCPUs (AMD EPYC)."]}